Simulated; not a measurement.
{"formula": "FrAgH2", "space_group": "Fd-3m", "property": "relaxed structure and formation energy", "method": {"name": "r²SCAN", "program": "dft", "known_error": "On compounds other than oxides and halides in our tests, it missed measured formation enthalpies by 0.06 eV per atom and volumes by 1.6% on average."}, "notes": ["The values with spin–orbit coupling rest on a further run, with no atom moved. All the others leave it out.", "The hull is built from a list of measured and predicted phases of these elements, in the same method. Most of those were relaxed by a learned potential and then loosely by DFT, which in a few left the potential's cell as it was.", "The formation energy leaves out zero-point energy, which matters with so much hydrogen.", "The formation energy is relative to bcc Fr (a calculated form, as the solid has never been made), fcc Ag and H₂ molecules.", "Nearly all the compounds of Fr from which the hull is built are copies of like elements' compounds, so a missing competing phase is likelier than usual.", "Francium has no stable isotope, so this crystal is radioactive.", "The gap in r²SCAN is typically 20 to 30% too narrow, by our tests."], "values": {"formation_energy_eV_per_atom": -0.083, "energy_above_hull_meV_per_atom": 11, "band_gap_eV": 2.52, "gap_is_direct": false, "least_direct_gap_eV": 2.55, "density_g_per_cm3": 6.76, "volume_Å3_per_atom": 20.45, "magnetic_order": "none", "formation_energy_with_spin_orbit_eV_per_atom": -0.085, "band_gap_with_spin_orbit_eV": 2.46, "least_direct_gap_with_spin_orbit_eV": 2.53, "dimensions_of_bonding": 3, "is_polar": false, "nearest_neighbours_Å": {"Ag–H": 1.88, "Fr–H": 3.6}, "neighbours": {"Fr": "12 H at 3.60 Å", "Ag": "4 H at 1.88 Å [AgH₄ tetrahedron]", "H": "2 Ag at 1.88 Å (180° apart) and 6 Fr at 3.60 Å"}, "shortest_distances_of_other_pairs_Å": {"Fr–Fr": 3.76, "Fr–Ag": 3.76, "Ag–Ag": 3.76}, "lowest_mixture_of_other_formulas": [{"formula": "FrH", "space_group": "Fm-3m", "share_of_atoms": 0.5, "formation_energy_eV_per_atom": -0.188, "structure_is_by_analogy": true}, {"formula": "Ag", "share_of_atoms": 0.25}, {"formula": "H2", "share_of_atoms": 0.25}], "energy_above_that_mixture_meV_per_atom": 11}, "structure": {"origin_choice": 2, "cell": {"a": 8.682}, "sites": [["Fr", "8a", 0.125, 0.125, 0.125], ["Ag", "8b", 0.375, 0.375, 0.375], ["H", "16d", 0.5, 0.5, 0.5]], "relaxed_in": "r²SCAN", "before_relaxation": {"source": "a guess, made by putting other elements into another crystal's structure, with its cell estimated from like compounds, by learned potentials and a fit to DFT's volumes", "space_group": "I4_1/amd", "origin_choice": 2, "cell": {"a": 6.183, "c": 8.607}, "sites": [["Fr", "4a", 0, 0.75, 0.125], ["Ag", "4b", 0, 0.25, 0.375], ["H", "8d", 0, 0, 0.5]]}}, "notes_on_the_results": {"notes": ["DFT reaches this structure both by itself and after a learned potential has taken the relaxation's first steps. No distortion of lower symmetry was looked for, except any that an order of spins or orbitals brings, so the crystal may be unstable against one.", "The crystal's relaxation began in space group I4_1/amd with 8 atoms in the primitive cell, and ended within 0.03 Å of the higher symmetry of space group Fd-3m.", "Through its 4 H, Ag shares corners with 4 Ag (Ag–H–Ag 180°). That count leaves out Fr.", "Another structure of this formula, one built by analogy with a form of CsAgH₂, in space group I4_1/amd, is level with the crystal, and has nearly the same volume.", "No moments survive from a start with parallel spins.", "The band gap is indirect, from a point near k = (0.41, 0, 0) to Γ. At their nearest, the two edges' k-points lie 0.30 Å⁻¹ apart. The least direct gap lies at Γ. Here k is in the reciprocal axes of the conventional cell."]}, "run_times": {"relaxation_and_ground_state": ["The learned potential PET-MAD, first guess at the structure, which DFT may not use (8 atoms): 9 s on 4 vCPUs (AMD EPYC).", "r²SCAN single point, 3 runs (8 atoms, 75 k-points): from 7 s to 24 s (spin-polarised) on 4 vCPUs (Intel Xeon), summing to 52 s.", "r²SCAN relaxation, 4 runs (8 atoms): from 11 s (75 k-points, 2 steps) to 30 s (75 k-points, 6 steps) on 4 vCPUs (Intel Xeon), summing to 89 s.", "r²SCAN single point with band energies, 6 runs (8 atoms, 75 k-points): from 7 s (bands at 9 k-points) to 15 s (bands at 60 k-points) on 4 vCPUs (Intel Xeon), summing to 56 s.", "r²SCAN+SOC single point with band energies (8 atoms, 75 k-points, bands at 10 k-points): 49 s on 4 vCPUs (Intel Xeon).", "Together these used 17 vCPU-minutes."]}}